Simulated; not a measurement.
{"material": "PtSi", "structure_type": "MnP type", "space_group": "Pnma (62)", "method": "Plane-wave PAW DFT, on a perfect, fully ordered crystal. r²SCAN, PBEsol and RPBE each relaxed it at 0 K within its space group, and searched its primitive cell for a lower electronic or magnetic state. Each keeps its own lattice. The main method is r²SCAN, whose lattice and moments any further method takes, with no such search. Spin–orbit coupling is left out unless it's named. The values are thermal means at 295 K over the interpolated bands' Fermi surface, of both spins. ρλ is the resistivity times the mean free path if every state has the same path, and at equal specularity and reflection a lower one usually means that walls and grain boundaries cost less. Its mean is that of the mean conductivity. The ballistic conductance is per area of the named plane. Sheets are counted in the double-zone scheme where the space group sticks bands together. These values have no lab check of their own.", "conventional_cell_by_method": {"r²SCAN": {"a_A": 5.6155, "b_A": 3.6107, "c_A": 5.9511}, "PBEsol": {"a_A": 5.5794, "b_A": 3.6084, "c_A": 5.9181}, "RPBE": {"a_A": 5.6894, "b_A": 3.6476, "c_A": 6.0218}}, "primitive_cell_in_r²SCAN": {"vectors_A": [[5.6155, 0.0, 0.0], [0.0, 3.6107, 0.0], [0.0, 0.0, 5.9511]], "fractional_sites": [["Si", 0.1777, 0.25, 0.5824], ["Si", 0.8223, 0.75, 0.4176], ["Si", 0.6777, 0.25, 0.9176], ["Si", 0.3223, 0.75, 0.0824], ["Pt", 0.9931, 0.25, 0.1937], ["Pt", 0.0069, 0.75, 0.8063], ["Pt", 0.4931, 0.25, 0.3063], ["Pt", 0.5069, 0.75, 0.6937]]}, "doubts": ["Some of these results are doubtful; see the notes after them."], "by_method": {"r²SCAN": {"rho_lambda_1e-16_ohm_m2": {"along a": 15.3, "along b": 17.2, "along c": 18.7, "mean": 16.9}, "ballistic_conductance_1e15_S_m2": {"(001)": 0.399, "(100)": 0.456, "(010)": 0.43, "(110)": 0.439, "(101)": 0.454, "(011)": 0.437, "(111)": 0.451, "mean over all planes": 0.443}, "area_of_both_spins_per_A2": 18.1, "mean_speed_1e5_m_s": 8.18, "states_per_eV_and_atom": 0.221}, "PBEsol": {"rho_lambda_1e-16_ohm_m2": {"along a": 16.0, "along b": 16.8, "along c": 18.9, "mean": 17.2}, "ballistic_conductance_1e15_S_m2": {"(001)": 0.396, "(100)": 0.438, "(010)": 0.434, "(110)": 0.438, "(101)": 0.442, "(011)": 0.438, "(111)": 0.447, "mean over all planes": 0.437}, "area_of_both_spins_per_A2": 17.8, "mean_speed_1e5_m_s": 7.72, "states_per_eV_and_atom": 0.228}, "RPBE": {"rho_lambda_1e-16_ohm_m2": {"along a": 16.0, "along b": 17.0, "along c": 19.3, "mean": 17.3}, "ballistic_conductance_1e15_S_m2": {"(001)": 0.391, "(100)": 0.438, "(010)": 0.427, "(110)": 0.436, "(101)": 0.44, "(011)": 0.431, "(111)": 0.444, "mean over all planes": 0.433}, "area_of_both_spins_per_A2": 17.7, "mean_speed_1e5_m_s": 7.49, "states_per_eV_and_atom": 0.244}, "r²SCAN with spin–orbit coupling": {"rho_lambda_1e-16_ohm_m2": {"along a": 15.1, "along b": 18.5, "along c": 18.9, "mean": 17.3}, "ballistic_conductance_1e15_S_m2": {"(001)": 0.393, "(100)": 0.45, "(010)": 0.4, "(110)": 0.423, "(101)": 0.449, "(011)": 0.416, "(111)": 0.438, "mean over all planes": 0.433}, "area_of_both_spins_per_A2": 17.6, "mean_speed_1e5_m_s": 7.75, "states_per_eV_and_atom": 0.23}, "LAK": {"rho_lambda_1e-16_ohm_m2": {"along a": 15.1, "along b": 17.4, "along c": 18.7, "mean": 16.9}, "ballistic_conductance_1e15_S_m2": {"(001)": 0.398, "(100)": 0.46, "(010)": 0.426, "(110)": 0.436, "(101)": 0.456, "(011)": 0.435, "(111)": 0.45, "mean over all planes": 0.443}, "area_of_both_spins_per_A2": 18.1, "mean_speed_1e5_m_s": 8.27, "states_per_eV_and_atom": 0.22}, "TASK": {"rho_lambda_1e-16_ohm_m2": {"along a": 13.9, "along b": 17.4, "along c": 18.8, "mean": 16.4}, "ballistic_conductance_1e15_S_m2": {"(001)": 0.4, "(100)": 0.492, "(010)": 0.431, "(110)": 0.447, "(101)": 0.477, "(011)": 0.442, "(111)": 0.461, "mean over all planes": 0.457}, "area_of_both_spins_per_A2": 18.6, "mean_speed_1e5_m_s": 8.91, "states_per_eV_and_atom": 0.214}, "HSE06": {"rho_lambda_1e-16_ohm_m2": {"along a": 15.3, "along b": 16.8, "along c": 18.9, "mean": 16.9}, "ballistic_conductance_1e15_S_m2": {"(001)": 0.396, "(100)": 0.456, "(010)": 0.437, "(110)": 0.446, "(101)": 0.455, "(011)": 0.44, "(111)": 0.455, "mean over all planes": 0.445}, "area_of_both_spins_per_A2": 18.1, "mean_speed_1e5_m_s": 9.42, "states_per_eV_and_atom": 0.19}}, "mean_rho_lambda": {"range_across_methods_as_percent_of_their_mean": 5.4, "over_copper's_in_the_same_functional": {"r²SCAN": 2.58, "PBEsol": 2.63, "RPBE": 2.5, "r²SCAN with spin–orbit coupling": 2.63, "LAK": 2.57, "TASK": 2.5, "HSE06": 2.56}}, "sheets_in_r²SCAN_at_0_K_with_at_least_1_percent_of_the_area": [{"copies": 1, "form": "open", "percent_of_the_area": 51.0, "mean_speed_1e5_m_s": 8.78}, {"copies": 2, "form": "closed, around electrons", "percent_of_the_area": 49.0, "mean_speed_1e5_m_s": 7.51}], "percent_of_the_projected_states_within_0.1_eV_of_the_Fermi_level_in_r²SCAN": {"Si s": 14, "Si p": 36, "Si d": 1, "Pt s": 3, "Pt p": 4, "Pt d": 43}, "notes_on_the_results": {"doubts": ["In r²SCAN, PBEsol, RPBE and r²SCAN with spin–orbit coupling the program warned that its phonons hadn't converged with their meshes.", "Its lattice has imaginary harmonic phonons at 295 K in r²SCAN, PBEsol, RPBE and r²SCAN with spin–orbit coupling, of up to 3.8i meV. Whether the real crystal keeps this structure wasn't calculated."]}, "run_times": ["r²SCAN relaxation of the crystal, with a search for lower electronic states, in the DFT code (8 atoms): 134 s on 16 vCPUs (AMD EPYC).", "PBEsol relaxation of the crystal, with a search for lower electronic states, in the DFT code (8 atoms): 42 s on 32 vCPUs (AMD EPYC).", "RPBE relaxation of the crystal, with a search for lower electronic states, in the DFT code (8 atoms): 41 s on 32 vCPUs (AMD EPYC).", "r²SCAN Fermi surface, in the DFT code (8 atoms): 24 s on 16 vCPUs (AMD EPYC).", "PBEsol Fermi surface, in the DFT code (8 atoms): 9 s on 16 vCPUs (AMD EPYC).", "RPBE Fermi surface, in the DFT code (8 atoms): 10 s on 16 vCPUs (AMD EPYC).", "r²SCAN with spin–orbit coupling Fermi surface, in the DFT code (8 atoms): 50 s on 16 vCPUs (AMD EPYC).", "LAK Fermi surface, in the DFT code (8 atoms): 16 s on 16 vCPUs (AMD EPYC).", "TASK Fermi surface, in the DFT code (8 atoms): 15 s on 16 vCPUs (AMD EPYC).", "HSE06 Fermi surface, in the DFT code (8 atoms): 25 s on 16 vCPUs (AMD EPYC)."]}